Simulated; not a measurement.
{"property": "segregation of a dopant, solute or vacancy to a planar fault", "host": "Si", "host_structure": "hexagonal-diamond", "fault": "I3 (T2) stacking fault on (0 0 0 1)", "guest": "Te on a site of Si, neutral", "series": ["Guests on sites of Si at the I3 (T2) stacking fault on (0 0 0 1) in hexagonal-diamond Si"], "definition": "A segregation energy is that of the cell with the guest at a site, less that with it at the reference, 14.6 Å from the fault's middle. A negative one means that the fault binds the guest. The record is for this charge alone, which needn't be the stable one.", "method": "r²SCAN in VASP 6.6.1, with plane waves and PAW, in a fixed periodic cell of 240 sites, in which the faults lie 32 Å apart and the guest 13.3 Å from its images. The learned potential PET-MAD, which knows no charge, relaxed 24 starts, with the guest or its neighbours pushed off each site. r²SCAN relaxed every atom, from each ideal site, and from six pushes of the guest or a neighbour, shaken and without symmetry. It took the PAW files Si and Te_GW, and our own optimiser moved the atoms. Any Bader charges are critic2's, on VASP's grid, and any moments are within the PAW spheres. The plane waves had a cutoff of 350 eV, with Gaussian smearing of 0.01 eV, and energies are taken to zero width. The k-mesh was 2×2×1, shifted off Γ. Each final structure was run with and without spin, unless it had closed shells and a gap of over 0.4 eV, and the lower state kept. HSE06 and PBEsol repeated the main sites as single points on r²SCAN's structures, at 350 and 350 eV. The structures were scaled by 0.999 for PBEsol, which brings the pure host to that functional's own volume. HSE06 began from r²SCAN's spin, at the one k-point (¼, ¼, ¼) and with a coarser grid for the orbitals, and its energies add r²SCAN's change from those to its own mesh and grid. There is no spin–orbit coupling, and no vibration or temperature. Neighbours are listed out to 2.87 Å, or to 1.22 times the nearest one's distance if that is more. The clean fault's and the perfect crystal's values are from smaller cells, with their own meshes and cutoffs.", "known_errors": "No segregation energy has been checked against a measurement. Wider or longer cells moved ten guests' energies by 0.003 eV (3%) on average, and at most by 0.019. A search with about three times the starts, and harder shakes, changed one of 32 cases drawn at random by over 0.01 eV: an interstitial H, by 0.08. None of those guests had a lone pair. Any checks and tests that are quoted were made in another program, our DFT code, on like cells. On 33 cases in semiconductors, the two programs' segregation energies differed on average by 0.005 eV (2%) in r²SCAN and 0.004 (2%) in HSE06, and at most by 0.04 of 1.5 eV.", "segregation_energy_on_the_site_nearest_the_fault's_middle_eV": {"r2SCAN": 0.062, "HSE06": 0.09, "PBEsol": 0.035}, "lowest_site_near_the_fault": {"height_ang": -1.98, "segregation_energy_eV": {"r2SCAN": -0.031, "HSE06": -0.022, "PBEsol": -0.038}}, "sites": [{"height_ang": -1.19, "segregation_energy_eV": {"r2SCAN": 0.062, "HSE06": 0.09, "PBEsol": 0.035}, "r2SCAN": {"without_the_guest": {"stacking": "hexagonal", "neighbours_ang": "3 Si at 2.349, 1 Si at 2.372"}, "neighbours_ang": "3 Si at 2.650, 1 Si at 2.653", "move_off_the_site_ang": 0.02, "bader_charge_e": -0.5, "gap_on_a_mesh_that_misses_the_band_edges_eV": 0.2}}, {"height_ang": -1.98, "segregation_energy_eV": {"r2SCAN": -0.031, "HSE06": -0.022, "PBEsol": -0.038}, "r2SCAN": {"without_the_guest": {"stacking": "cubic", "neighbours_ang": "4 Si at 2.350"}, "neighbours_ang": "1 Si at 2.629, 1 Si at 2.666, 2 Si at 2.671", "move_off_the_site_ang": 0.03, "bader_charge_e": -0.5, "gap_on_a_mesh_that_misses_the_band_edges_eV": 0.27}}, {"height_ang": -4.33, "segregation_energy_eV": {"r2SCAN": -0.002}, "r2SCAN": {"without_the_guest": {"stacking": "cubic", "neighbours_ang": "4 Si at 2.350"}, "neighbours_ang": "1 Si at 2.630, 1 Si at 2.665, 2 Si at 2.674", "move_off_the_site_ang": 0.04, "bader_charge_e": -0.5, "gap_on_a_mesh_that_misses_the_band_edges_eV": 0.22}}, {"height_ang": -5.13, "segregation_energy_eV": {"r2SCAN": 0.135}, "r2SCAN": {"without_the_guest": {"stacking": "hexagonal", "neighbours_ang": "3 Si at 2.349, 1 Si at 2.371"}, "neighbours_ang": "1 Si at 2.632, 3 Si at 2.652", "move_off_the_site_ang": 0.04, "bader_charge_e": -0.5, "gap_on_a_mesh_that_misses_the_band_edges_eV": 0.15}}, {"height_ang": -13.83, "segregation_energy_eV": {"r2SCAN": 0.004}, "r2SCAN": {"without_the_guest": {"stacking": "hexagonal", "neighbours_ang": "3 Si at 2.351, 1 Si at 2.369"}, "neighbours_ang": "1 Si at 2.638, 1 Si at 2.664, 2 Si at 2.677", "move_off_the_site_ang": 0.05, "bader_charge_e": -0.5, "gap_on_a_mesh_that_misses_the_band_edges_eV": 0.14}}, {"height_ang": 14.63, "role": "the reference", "stands_at_eV": 0.0, "r2SCAN": {"without_the_guest": {"stacking": "hexagonal", "neighbours_ang": "3 Si at 2.351, 1 Si at 2.369"}, "neighbours_ang": "1 Si at 2.640, 1 Si at 2.665, 2 Si at 2.677", "move_off_the_site_ang": 0.05, "bader_charge_e": -0.5, "gap_on_a_mesh_that_misses_the_band_edges_eV": 0.15}}], "change_in_the_fault's_energy_for_each_percent_of_those_sites_mJ_per_m2": {"about": "It's an estimate for dilute guests spread at random, with no segregation. One part sums the energies on the 8 atomic planes of Si nearest the fault, and is uncertain by about 0.5, from the reference alone. The other is from the fault's own stress, as each per cent changes the lattice by +0.208%, taken as alike along all axes.", "r2SCAN": 1.7, "its_parts": {"from_the_sites": 4.1}}, "relaxation_volume_at_the_reference_from_the_cell's_pressure_r2SCAN_ang3": 12.5, "clean_fault_r2SCAN": {"energy_mJ_per_m2": -84.4, "expansion_along_the_normal_ang": -0.052, "volume_for_each_site_ang3": 20.08}, "perfect_crystal_r2SCAN": {"space_group": "P6_3/mmc (194)", "unstrained_cell_to_which_the_indices_refer": {"a_ang": 3.829, "b_ang": 3.829, "c_ang": 6.337, "alpha": 90.0, "beta": 90.0, "gamma": 120.0}, "bulk_modulus_at_fixed_shape_and_sites_GPa": 97, "unstrained_gap_on_its_own_denser_mesh_eV": 0.62}, "structures_r2SCAN": {"about": "The atoms are those nearest the guest, in Å from it, with z along the fault's normal.", "cell_ang": [[11.487, -6.632, 0.0], [0.0, 13.264, 0.0], [0.0, 0.0, 31.632]], "at_a_height_of_-1.19_ang": ["Te 0.000 0.000 0.000", "Si -0.013 -0.007 2.647", "Si -2.175 -1.255 -0.849", "Si -0.018 2.509 -0.858", "Si 2.165 -1.271 -0.859", "Si -0.016 2.223 -3.175", "Si 1.917 -1.125 -3.175", "Si 3.876 0.010 0.033", "Si 1.947 3.352 0.033", "Si -1.943 -1.122 -3.172", "Si 1.920 -3.390 0.033", "Si -1.976 3.358 0.033", "Si -1.940 -3.385 0.033", "Si -3.902 0.013 0.034", "Si 1.945 -1.138 3.200", "Si -0.013 2.254 3.200", "Si -1.971 -1.138 3.201"], "at_the_reference": ["Te 0.000 0.000 0.000", "Si -0.013 -0.008 2.640", "Si -2.192 -1.266 -0.833", "Si 2.190 -1.287 -0.842", "Si -0.019 2.542 -0.843", "Si -0.008 -0.005 -3.866", "Si 1.943 -1.137 -3.160", "Si -0.013 2.252 -3.160", "Si 1.949 3.357 0.056", "Si 3.882 0.008 0.056", "Si -1.961 -1.133 -3.158", "Si 1.923 -3.395 0.055", "Si -1.978 3.362 0.055", "Si -3.904 0.010 0.057", "Si -1.943 -3.387 0.057", "Si -0.011 2.247 3.225", "Si 1.941 -1.135 3.225", "Si -1.965 -1.135 3.227"]}, "run_times": ["r²SCAN relaxation of the perfect crystal, in VASP (4 atoms): 144 s on 16 vCPUs (AMD EPYC).", "r²SCAN relaxation of a fault, with single points of it and of the perfect crystal, in VASP (20 atoms): 182 s on 32 vCPUs (AMD EPYC).", "a search of a guest's sites and forms on the learned potential PET-MAD (240 atoms): 86 s on 16 vCPUs (Intel Xeon).", "r²SCAN runs of the wide cell without a guest, in VASP, 2 runs (240 atoms): 453 to 2,358 s each on 32 vCPUs (AMD EPYC).", "r²SCAN relaxation and single point of a guest at one site, in VASP, 42 runs (240 atoms): 2,496 to 6,588 s each on 32 vCPUs (AMD EPYC, Intel Xeon).", "HSE06 single points on r²SCAN's structures, in VASP, 3 runs (240 atoms): 2,070 to 2,659 s each on 32 vCPUs (AMD EPYC).", "PBEsol search for the perfect crystal's volume, in VASP (4 atoms): 27 s on 16 vCPUs (AMD EPYC).", "PBEsol single points on r²SCAN's structures, in VASP, 3 runs (240 atoms): 1,025 to 1,920 s each on 32 vCPUs (AMD EPYC, Intel Xeon)."]}